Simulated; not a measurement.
{"property": "nucleation of a metal on a surface: a small cluster, flat against heaped", "metal": "Zn", "atoms": 2, "substrate": "bare InP(110)", "series": ["Zn clusters on bare InP(110), by the number of atoms", "Clusters of 2 atoms on bare InP(110), by the metal", "Clusters of 2 Zn atoms, by the substrate"], "slab": "The slab was cut from the bulk crystal, with 5 atomic layers and a bare, relaxed back. The lowest 2 are held. Its cell has 60 atoms.", "method": "Plane-wave PAW DFT, with a dipole correction, a 2×2 k-mesh shifted off Γ and 0.03 eV of Gaussian smearing, from which the energies are extrapolated to none. r²SCAN+rVV10 (cutoff 450 eV) chose the structures. PBEsol (420 eV) and rev-vdW-DF2 (420 eV) relaxed those again wherever they give a value, with no wider search. All are on r²SCAN+rVV10's lattice. HSE06+D3(BJ) (420 eV) gives single points on r²SCAN+rVV10's structures. In the DFT code each final energy had a search for lower electronic states with collinear spins, which doesn't try every magnetic order. There is no spin–orbit, zero-point or thermal term, and no vibrations were calculated. The free atom is in each method's lowest state, which needn't be the real atom's.", "search": "The learned potentials PET-MAD-S v1.6.0 and PET-OMat-S v1.0.0 (with D3) and a third one relaxed 350 random, grown and altered starts, and any that split or came within 4.3 Å of its periodic image was dropped. r²SCAN+rVV10 at 450 eV on a 1×1 k-mesh shifted off Γ began to relax 9 of their low structures, and went on with 5, of which 2 had the full settings. A potential also chose some of the relaxations' steps, but every structure here ends on DFT's own forces (at most 0.06 eV/Å, or 0.08 in the other relaxed methods).", "definitions": "A cluster is heaped if an atom sits on top of others, or stands over 1.2 Å above one and clearly further from the slab, so an upright one counts. Any other is called flat, and can be tilted, puckered or even three-dimensional. Either may be a saddle. One under which a bond of the slab has parted counts apart, as reacted. Reactions, alloying and defects weren't searched for. But for their difference, the energies are of the lower of flat and heaped, and a positive binding is a gain.", "known_errors": "This method missed our own marks against measurements. In r²SCAN+rVV10, dimers' binding on metals had a median error of 47% (0.09 eV; always guessing the measured median gives 34%), too strong in 6 of 14, with the right sign in 10 of 11 changes over 0.1 eV. Lone atoms' binding, nearly all on metals, had a median error of 26% (0.53 eV; always guessing the measured median gives 15%), too strong in 21 of 26, with the right sign in 48 of 62 changes over 0.1 eV. Whether the flat cluster of six is the lower gave the observed wetting in 50 of 59 pairs, and wrongly said 'wets' in 9 and 'does not wet' in 0, while guessing that metals alone are wetted gets 50. No nitride, silica or passivated face was among these. A search of twice the effort from another seed, on 25 random pairs of this sort, ended over 0.1 eV lower for 8 of 129 structures and as much higher for 1 (by at most 1.2 eV, or 11% of that one's binding against free atoms). It found 6 forms that the first hadn't, and missed 3. With a denser mesh (and a metal one layer thicker) or a wider sheet, the binding per atom of 12 clusters of four against free atoms moved by at most 0.09 eV (2%). Heaped less flat moved by at most 0.11 eV (10% of its mean size), but for one case whose new search missed the lowest heap, by 2.0 eV.", "doubts": ["Some of these results are doubtful; see the notes after them."], "energies_eV": {"heaped less flat, for the whole cluster (positive if flat is lower)": {"r²SCAN+rVV10": 0.55, "PBEsol": 0.54, "HSE06+D3(BJ)": 0.46}, "binding per atom, against lone adatoms": {"r²SCAN+rVV10": -0.07, "PBEsol": -0.04, "HSE06+D3(BJ)": -0.07}, "binding of the last atom, against a lone adatom": {"r²SCAN+rVV10": -0.14, "PBEsol": -0.09, "HSE06+D3(BJ)": -0.15}, "energy per atom over the bulk metal": {"r²SCAN+rVV10": 0.65, "PBEsol": 0.62}, "binding per atom, against free atoms": {"r²SCAN+rVV10": 1.03, "PBEsol": 0.97, "HSE06+D3(BJ)": 0.97}}, "agreement_on_the_sign": {"heaped less flat, for the whole cluster (positive if flat is lower)": "all 3 methods agree", "binding per atom, against lone adatoms": "too close to tell, as a value is within 0.04 eV of zero"}, "changes_of_form": ["In rev-vdW-DF2 the flat cluster fell apart."], "structures_in_r²SCAN+rVV10": {"surface_cell_ang": [[12.49, 0.0], [0.0, 11.77]], "flat": {"shape": "a line", "raised_atoms": 0, "distances_between_neighbours_ang": [2.9], "each_atom's_nearest_in_the_slab_ang": ["P 2.46, In 2.67", "P 2.52, In 2.74"], "heights_over_the_clean_slab's_highest_atom_but_H_ang": [0.79, 0.66], "largest_move_of_a_slab_atom_but_H_ang": 0.66, "bader_charge_e": 0.41, "atoms'_Hirshfeld_moments_muB": [0.0, 0.0], "moment_of_the_cell_muB": 0.0, "highest_filled_and_lowest_empty_level_on_the_mesh_from_the_vacuum_eV": [-5.1, -3.66], "binding_within_the_cluster_lifted_off_and_frozen_eV": 0.08, "binding_of_that_frozen_cluster_to_the_slab_eV": 1.99, "distance_to_its_periodic_image_ang": 9.6, "atoms_from_its_middle_ang": ["Zn 1.44 0.16 0.06", "Zn -1.44 -0.16 -0.06"], "nearest_slab_atoms_ang": ["P 1.07 -2.09 -0.86", "P -3.01 -1.99 -0.79", "In 2.88 2.21 -0.88", "In -1.06 2.37 -1.03", "P -1.03 0.76 -3.09", "In 1.04 -0.73 -3.14"]}, "heaped": {"shape": "a line", "raised_atoms": 1, "distances_between_neighbours_ang": [2.58], "each_atom's_nearest_in_the_slab_ang": ["P 3.84", "P 2.46, In 2.64"], "heights_over_the_clean_slab's_highest_atom_but_H_ang": [3.33, 0.86], "largest_move_of_a_slab_atom_but_H_ang": 0.61, "bader_charge_e": 0.31, "atoms'_Hirshfeld_moments_muB": [0.0, 0.0], "moment_of_the_cell_muB": 0.0, "highest_filled_and_lowest_empty_level_on_the_mesh_from_the_vacuum_eV": [-5.01, -3.39], "binding_within_the_cluster_lifted_off_and_frozen_eV": 0.01, "binding_of_that_frozen_cluster_to_the_slab_eV": 1.52, "distance_to_its_periodic_image_ang": 11.7, "atoms_from_its_middle_ang": ["Zn -0.32 -0.20 1.23", "Zn 0.32 0.20 -1.23"], "nearest_slab_atoms_ang": ["P -0.79 -1.76 -2.24", "In 1.11 2.48 -2.31"]}}, "states_in_HSE06+D3(BJ)": {"flat": {"moment_of_the_cell_muB": 0.0, "highest_filled_and_lowest_empty_level_on_the_mesh_from_the_vacuum_eV": [-5.18, -3.43]}, "heaped": {"moment_of_the_cell_muB": 0.0, "highest_filled_and_lowest_empty_level_on_the_mesh_from_the_vacuum_eV": [-5.05, -3.14]}, "clean slab": {"band_edges_from_the_vacuum_on_a_2x2_mesh_through_Gamma_eV": [-5.6, -3.9]}, "D3's_part_of_heaped_less_flat_which_can_jump_with_coordination_eV": 0.15}, "lone_adatom": {"binding_against_the_free_atom_eV": {"r²SCAN+rVV10": 1.1, "PBEsol": 1.01, "rev-vdW-DF2": 0.75, "HSE06+D3(BJ)": 1.04}, "in_r²SCAN+rVV10": {"each_atom's_nearest_in_the_slab_ang": ["P 2.45, In 2.63"], "heights_over_the_clean_slab's_highest_atom_but_H_ang": [0.74], "largest_move_of_a_slab_atom_but_H_ang": 0.58, "bader_charge_e": 0.25, "atoms'_Hirshfeld_moments_muB": [0.0], "moment_of_the_cell_muB": 0.0, "highest_filled_and_lowest_empty_level_on_the_mesh_from_the_vacuum_eV": [-5.3, -3.65]}}, "free_atom's_unpaired_electrons": {"r²SCAN+rVV10": 0.0, "PBEsol": 0.0, "rev-vdW-DF2": 0.0, "HSE06+D3(BJ)": 0.0}, "bulk_metal_cohesive_energy_eV": {"r²SCAN+rVV10": 1.69, "PBEsol": 1.58, "rev-vdW-DF2": 1.1}, "clean_slab_in_r²SCAN+rVV10": {"band_edges_from_the_vacuum_on_a_2x2_mesh_through_Gamma_eV": [-5.41, -4.07]}, "notes_on_the_results": {"doubts": ["The lone adatom is only metastable. A separate search found one that stretches or opens a bond of the surface, and is more strongly bound by 0.42 eV in r²SCAN+rVV10 (28% of its binding)."]}, "run_times": ["relaxations with a learned potential, and not DFT, 5 runs (61 to 62 atoms): 1 to 9 s each on one shared H100.", "search for a cluster's structures on the learned potential PET-MAD-S v1.6.0, 2 runs (61 to 62 atoms): 90 to 216 s each on 8 vCPUs (Intel Xeon).", "search for a cluster's structures on the learned potential PET-OMat-S v1.0.0, 2 runs (61 to 62 atoms): 100 to 287 s each on 8 vCPUs (AMD EPYC).", "r²SCAN+rVV10 points of a first look at a cluster (first steps chosen on PET-MAD-S v1.6.0, corrected to them), in the DFT code, 3 runs (62 atoms): 21 to 23 s each on one H100.", "r²SCAN+rVV10 points of a first look at a cluster (first steps chosen on PET-OMat-S v1.0.0, corrected to them), in the DFT code, 6 runs (61 to 62 atoms): 16 to 19 s each on one H100.", "r²SCAN+rVV10 points of a first look at a cluster, in the DFT code, 3 runs (61 to 62 atoms): 9 to 20 s each on one H100.", "r²SCAN+rVV10 points that relax a cluster (first steps chosen on PET-OMat-S v1.0.0, corrected to them), in the DFT code, 2 runs (62 atoms): 15 to 26 s each on one H100.", "r²SCAN+rVV10 points that relax a cluster (first steps chosen on PET-MAD-S v1.6.0, corrected to them), in the DFT code (62 atoms): 20 s on one H100.", "r²SCAN+rVV10 points that relax a cluster, with the search for lower states (first steps chosen on PET-MAD-S v1.6.0, corrected to them), in the DFT code, 2 runs (62 atoms): 20 s each on one H100.", "PBEsol points that relax a cluster, with the search for lower states (first steps chosen on PET-MAD-S v1.6.0, corrected to them), in the DFT code, 2 runs (62 atoms): 19 s each on one H100.", "rev-vdW-DF2 points that relax a cluster, with the search for lower states (first steps chosen on PET-MAD-S v1.6.0, corrected to them), in the DFT code, 2 runs (62 atoms): 20 to 26 s each on one H100.", "HSE06+D3(BJ) single point of a cluster on its slab, with the search for lower states, in the DFT code, 3 runs (61 to 62 atoms): 29 to 32 s each on one H100.", "r²SCAN+rVV10 single points of a cluster lifted off its slab, with the search for lower states, in the DFT code, 2 runs (2 atoms): 9 s each on one H100.", "r²SCAN+rVV10 relaxation of a clean slab (60 atoms): 79 s on 16 vCPUs (AMD EPYC).", "test of whether clusters break a slab's bonds, on the learned potential PET-MAD-S v1.6.0 (64 atoms): 78 s on 4 vCPUs (Intel Xeon).", "test of whether clusters break a slab's bonds, on the learned potential PET-OMat-S v1.0.0 (64 atoms): 51 s on 4 vCPUs (Intel Xeon).", "drawing of a cluster's random starts, 14 runs (61 to 66 atoms): 3 to 5 s each on 4 vCPUs (AMD EPYC, Intel Xeon).", "r²SCAN+rVV10 points that relax a cluster, in the DFT code, 2 runs (61 atoms): 8 to 12 s each on one H100.", "r²SCAN+rVV10 points that relax a cluster, with the search for lower states, in the DFT code, 2 runs (61 atoms): 13 to 24 s each on one H100.", "PBEsol relaxation of a clean slab, 2 runs (60 atoms): 11 to 75 s each on 16 vCPUs (AMD EPYC).", "PBEsol points that relax a cluster, with the search for lower states, in the DFT code (61 atoms): 13 s on one H100.", "rev-vdW-DF2 relaxation of a clean slab, 2 runs (60 atoms): 16 to 112 s each on 16 vCPUs (AMD EPYC).", "rev-vdW-DF2 points that relax a cluster, with the search for lower states, in the DFT code (61 atoms): 15 s on one H100.", "r²SCAN+rVV10 single point of a clean slab, with the search for lower states, in the DFT code (60 atoms): 84 s on 16 vCPUs (AMD EPYC).", "r²SCAN+rVV10 states of a free atom in the DFT code (1 atoms): 23 s on 8 vCPUs (AMD EPYC).", "r²SCAN+rVV10 relaxation of a bulk metal in the DFT code (2 atoms): 10 s on 8 vCPUs (AMD EPYC).", "r²SCAN+rVV10 single point of a clean slab, for its band edges, in the DFT code (60 atoms): 10 s on one H200.", "PBEsol single point of a clean slab, with the search for lower states, in the DFT code (60 atoms): 40 s on 16 vCPUs (AMD EPYC).", "PBEsol states of a free atom in the DFT code (1 atoms): 11 s on 8 vCPUs (AMD EPYC).", "PBEsol relaxation of a bulk metal in the DFT code (2 atoms): 8 s on 8 vCPUs (AMD EPYC).", "rev-vdW-DF2 single point of a clean slab, with the search for lower states, in the DFT code (60 atoms): 50 s on 16 vCPUs (AMD EPYC).", "rev-vdW-DF2 states of a free atom in the DFT code (1 atoms): 14 s on 8 vCPUs (AMD EPYC).", "rev-vdW-DF2 relaxation of a bulk metal in the DFT code (2 atoms): 12 s on 8 vCPUs (AMD EPYC).", "HSE06+D3(BJ) single point of a clean slab, with the search for lower states, in the DFT code (60 atoms): 35 s on one H200.", "HSE06+D3(BJ) states of a free atom in the DFT code (1 atoms): 31 s on 8 vCPUs (AMD EPYC 9755).", "HSE06+D3(BJ) single point of a clean slab, for its band edges, in the DFT code (60 atoms): 12 s on one H200."]}